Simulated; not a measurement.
{"formula": "AgMoO3F", "space_group": "P2_1/m", "property": "band gap", "method": {"name": "HSE06, without phonons or spin–orbit coupling, but for the values that name the coupling", "program": "dft", "known_error": "In our tests on 25 oxides of early transition metals to which it gave 2 to 4 eV, HSE06 missed the measured gap, mostly an edge of absorption, by 0.4 eV on average, and was usually too wide."}, "notes": ["Coordinates of k are in the reciprocal axes of the conventional cell."], "caution": "The crystal's structure or ground state is in some doubt; see the notes after the results.", "structure": {"cell": {"a": 6.751, "b": 3.692, "c": 7.683, "beta": 117.95}, "sites": [["Ag", "2e", 0.0843, 0.25, 0.1806], ["Mo", "2e", 0.4271, 0.25, 0.7841], ["O", "2e", 0.2874, 0.25, 0.5348], ["O", "2e", 0.5695, 0.25, 0.1394], ["O", "2e", 0.7096, 0.25, 0.8331], ["F", "2e", 0.1407, 0.25, 0.8147]], "relaxed_in": "r²SCAN", "starting_structure": "a guess, made by putting other elements into another crystal's structure, and relaxing or resizing it with learned potentials"}, "values": {"band_gap_eV": 3.14, "gap_type": "direct", "valence_top_at": "zone-boundary point k = (0.5, 0, 0)", "conduction_bottom_at": "zone-boundary point k = (0.5, 0, 0)", "least_direct_gap_eV": 3.14, "band_gap_with_spin_orbit_eV": 3.08}, "ground_state": {"method": "r²SCAN", "program": "dft", "energy_above_hull_meV_per_atom": 0, "band_gap_eV": 2.12, "magnetic_order": "none"}, "notes_on_the_results": {"notes": ["The valence bands are as high at the zone-boundary point k = (0.5, 0, −0.5), to within 0.01 eV.", "The gap with spin–orbit coupling is HSE06's, less the 0.06 eV that the coupling takes from the gap in r²SCAN on this structure.", "The remaining notes are on the crystal's structure and ground state.", "The crystal's relaxation moved far from the starting structure."]}, "run_times": {"this_property": ["HSE06 single point with band energies (12 atoms, 54 k-points, bands at 10 k-points): 20 s on 16 vCPUs (AMD EPYC).", "r²SCAN+SOC single point with band energies (12 atoms, 54 k-points, with a search for the band edges over many further k-points): 9 s on 16 vCPUs (AMD EPYC).", "Together these used 7.7 vCPU-minutes.", "Of these, the runs added for a study of the band edges with spin–orbit coupling (methods run: r²SCAN+SOC) used 2.4 vCPU-minutes.", "A calculation may also rest on runs that weren't added for it."]}}